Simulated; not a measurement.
{"material": "Fm-3m Pd(110) on Fm-3m Mg₂Ge(111)", "family": "metals on semiconductors and insulators", "design": {"substrate": "Mg2Ge", "film": "Pd", "fit": 1}, "method": "One abrupt interface between two stoichiometric slabs in vacuum, at 0 K, with the film strained to the substrate. Indices are on the axes of each space group's standard setting. Each crystal was relaxed beforehand in r²SCAN+rVV10 in VASP. The learned potential PET-MAD ranked its faces and endings, and with D3 chose the arrangement, and but for magnetic metals and some other magnets set the film's thinning and inner displacements and each slab's far face, which DFT holds as they are. r²SCAN+rVV10 in our DFT code (PAW, 480 eV, dipole correction) relaxed up to 6 Å on each side of the interface, and the same atoms of each slab alone, for up to three pairs of endings. The values are those of the pair with the highest work of separation less the cost of its two cuts, which is the potential's less what the bare slabs gain in DFT. Band edges are those of the unstrained bulk crystals in HSE06, plus any spin–orbit shift from r²SCAN in VASP, lined up by the atoms' potentials in each slab's middle, and followed to the interface along any field there.", "check_against_measurements": {"summary": "The barriers were compared with published measurements on 249 pairs, whatever face was measured and with a pair's two barriers related by its measured gap, and were 0.45 eV off for electrons and 0.53 for holes (root mean square), with the largest misses on wide gaps. Their differences between two substrates under one metal beat predicting none, though for electrons only narrowly without the gaps of over 5 eV, but those between two metals on one substrate didn't: they were 0.44 eV off against 0.38, though 70% of those measured at 0.2 eV or more had the right sign. The works were compared with those of 62 pairs, mostly from liquid drops on ceramics or glass and then raised by 28% (the median by which the solid metals' calculated surface energies exceed their liquids' measured surface tensions), and were 0.76 J/m² too high on average, most of all on nitrides, SiC and diamond, and their differences were worse than predicting none (1.04 against 0.54 J/m²). The dipole is unchecked. Where two metals' barriers were calculated to differ by 0.65 eV or more, the measured difference was typically a third of that, so a ranking of metals is the calculation's, and may not hold in real contacts. The 25 electron barriers that were calculated at 0.6 eV or less, with 1.5 eV or more for holes, were 0.5 eV too low on average. About a fifth of the library was added after this comparison: most of its magnets, ordered alloys and semimetals, every crystal of over 24 atoms, and those with Pr, Nd or a noble gas. Eleven electron barriers with those metals, seven of them Cr's, were then 0.77 eV off, or 0.43 without Cr on BN, which was 2.2 eV too low. Three more were stopped unfinished.", "properties": {"electron barrier": {"bar": "missed, with an error in a change of substrate of 0.63 eV, against a bar of 0.40 and 1.31 for predicting no change", "least_change_taken_as_resolved": "0.65 eV"}, "hole barrier": {"bar": "missed, with an error in a change of substrate of 0.80 eV, against a bar of 0.40 and 1.71 for predicting no change", "least_change_taken_as_resolved": "0.8 eV"}}, "failed": {"a barrier's change between two metals on one substrate": "an error of 0.44 eV, against a bar of 0.40 and 0.38 for predicting no change", "work of separation": "an error in a change of 1.04 J/m², against a bar of 0.45 and 0.54 for predicting no change"}}, "known_limit": "Against measurements of liquid metals on crystals with a gap, this method's works of separation did worse than predicting no change. They are those of ideal, clean faces, and can be many times the measured ones, above all on diamond, SiC and nitrides. Our DFT code often warns that a k-mesh, which is shifted off Γ, lacks the crystal's symmetry. For 107 bulk crystals with that warning, the HSE06 gaps were within 0.1 eV of VASP's. Its effect on the slabs is untested.", "warnings": ["Nothing tests how far the two crystals would react in time, or whether this interface could be grown. Other faces, endings or oxygen contents can give very different values."], "substrate": {"formula": "Mg2Ge", "space_group": "Fm-3m", "lattice_lengths_A": [6.343, 6.343, 6.343], "face": "(111)", "cells_in_the_ending": 1, "outer_planes_before_relaxing": "Mg, Ge at 0.9 Å, Mg at 1.8 Å", "on_the_relaxed_bare_face": "each element's outermost atom lies at a depth of 0.0 Å for Mg and 0.7 Å for Ge", "hse06_gap_eV": 0.42, "r2scan_rvv10_gap_without_spin_orbit_coupling_eV": 0.39, "spin_orbit_coupling_included": true, "bare_ionisation_energy_eV": 3.28, "bare_electron_affinity_eV": 2.86}, "film": {"formula": "Pd", "space_group": "Fm-3m", "lattice_lengths_A": [3.897, 3.897, 3.897], "face": "(110)", "cells_in_the_ending": 1, "outer_planes_before_relaxing": "Pd, Pd at 1.4 Å, Pd at 2.8 Å", "note": "The lattice lengths are the unstrained crystal's, and the bare levels the strained film's.", "bare_work_function_eV": 4.82}, "fit": "8 cells of Pd(110) on 5 of Mg₂Ge(111), with [001] along [1-21], in 87.1 Å² and 177 atoms; the film is strained by +1.7% and −0.3% in the plane and −0.2% along its normal", "values": {"electron_barrier_eV": 0.24, "hole_barrier_eV": 0.18, "work_of_separation_J_per_m2": 3.21, "shortest_distance_across_A": 2.44, "interface_dipole_eV": 1.72}, "standard_errors": {}, "definitions": {"electron_barrier_eV": "The substrate's conduction edge less the Fermi level.", "hole_barrier_eV": "The Fermi level less the substrate's valence edge.", "work_of_separation_J_per_m2": "The energy to part the interface into two relaxed slabs, with the film still strained.", "shortest_distance_across_A": "The shortest distance between an atom of the substrate and one of the film.", "interface_dipole_eV": "How far joining raises the film's levels against the substrate's, from where a common vacuum level puts them."}, "search": ["the learned potential PET-MAD, with D3's dispersion, relaxed 32 placings, and has a work of separation of 3.46 J/m² for this one", "Mg₂Ge ends, before relaxing and in one cell of its face, in Mg, Ge at 0.9 Å, Mg at 1.8 Å"], "other_endings": [], "bonding": "shortest distance across 2.44 Å (Pd–Ge, the film's atom first); contacts within 1.17 times their covalent radii and 0.7 Å of both atoms' shortest: Pd–Ge 9.2 per nm² at 2.44–2.73 Å, Pd–Mg 35.6 per nm² at 2.49–3.12 Å", "structure": {"cell_A": [[0.0, 7.768, 0.0], [-11.212, -3.884, 0.0], [0.0, 0.0, 50.4]], "symbols": "Mg Ge Mg Mg Ge Mg Mg Ge Mg Mg Ge Mg Mg Ge Mg Mg Ge Mg Mg Ge Mg Mg Ge Mg Mg Ge Mg Mg Ge Mg Mg Ge Mg Mg Ge Mg Mg Ge Mg Mg Ge Mg Mg Ge Mg Mg Ge Mg Mg Ge Mg Mg Ge Mg Mg Ge Mg Mg Ge Mg Mg Ge Mg Mg Ge Mg Mg Ge Mg Mg Ge Mg Mg Ge Mg Mg Ge Mg Mg Ge Mg Mg Ge Mg Mg Ge Mg Mg Ge Mg Mg Ge Mg Mg Ge Mg Mg Ge Mg Mg Ge Mg Mg Ge Mg Pd Pd Pd Pd Pd Pd Pd Pd Pd Pd Pd Pd Pd Pd Pd Pd Pd Pd Pd Pd Pd Pd Pd Pd Pd Pd Pd Pd Pd Pd Pd Pd Pd Pd Pd Pd Pd Pd Pd Pd Pd Pd Pd Pd Pd Pd Pd Pd Pd Pd Pd Pd Pd Pd Pd Pd Pd Pd Pd Pd Pd Pd Pd Pd Pd Pd Pd Pd Pd Pd Pd Pd", "substrate_atoms": 105, "positions_from_the_learned_potential_A": [[-8.97, 2.59, 7.35], [-8.97, -0.0, 8.05], [-6.73, 1.3, 9.05], [-8.97, -0.0, 10.85], [-6.73, 1.29, 11.79], [-8.97, 2.59, 12.69], [-6.73, 1.29, 14.52], [-8.97, 2.59, 15.44], [-8.97, 0.0, 16.35], [-8.97, 2.59, 18.18], [-8.97, 0.0, 19.1], [-6.73, 1.29, 20.01], [-8.97, 0.0, 21.84], [-6.73, 1.29, 22.76], [-8.97, 2.59, 23.68], [-6.73, 1.29, 25.51], [-8.99, 2.58, 26.43], [-9.0, -0.0, 27.37], [-8.95, 2.63, 29.26], [-8.83, 0.08, 30.1], [-6.5, 1.46, 31.05], [-4.49, 2.59, 7.35], [-4.49, -0.0, 8.05], [-2.24, 1.3, 9.05], [-4.48, -0.0, 10.85], [-2.24, 1.29, 11.79], [-4.48, 2.59, 12.69], [-2.24, 1.29, 14.52], [-4.48, 2.59, 15.44], [-4.48, 0.0, 16.35], [-4.48, 2.59, 18.18], [-4.48, 0.0, 19.1], [-2.24, 1.29, 20.01], [-4.48, 0.0, 21.84], [-2.24, 1.29, 22.76], [-4.48, 2.59, 23.68], [-2.24, 1.29, 25.51], [-4.47, 2.6, 26.38], [-4.47, -0.01, 27.23], [-4.5, 2.64, 29.09], [-4.51, 0.05, 29.85], [-2.4, 1.36, 30.94], [-6.73, -1.29, 7.35], [-6.73, 3.88, 8.05], [-4.48, 5.18, 9.05], [-6.73, 3.88, 10.85], [-4.48, 5.18, 11.79], [-6.73, -1.29, 12.69], [-4.48, 5.18, 14.52], [-6.73, -1.29, 15.44], [-6.73, 3.88, 16.35], [-6.73, -1.29, 18.18], [-6.73, 3.88, 19.1], [-4.48, 5.18, 20.01], [-6.73, 3.88, 21.84], [-4.48, 5.18, 22.76], [-6.73, -1.29, 23.68], [-4.48, 5.18, 25.51], [-6.74, -1.29, 26.38], [-6.75, 3.88, 27.23], [-6.71, -1.24, 29.08], [-6.7, 3.93, 29.85], [-4.72, 5.33, 31.05], [-0.0, 2.59, 7.35], [-0.0, -0.0, 8.05], [-8.97, -2.59, 9.05], [-11.21, 3.88, 10.85], [-8.97, -2.59, 11.79], [-0.0, 2.59, 12.69], [-8.97, -2.59, 14.52], [-11.21, -1.29, 15.44], [0.0, 0.0, 16.35], [-11.21, -1.29, 18.18], [0.0, 0.0, 19.1], [-8.97, -2.59, 20.01], [0.0, 0.0, 21.84], [-8.97, -2.59, 22.76], [-11.21, -1.29, 23.68], [-8.97, -2.59, 25.51], [-0.0, 2.59, 26.48], [-0.0, 0.01, 27.41], [-11.21, -1.24, 29.44], [-11.21, -3.82, 30.15], [-8.81, -2.52, 30.94], [-2.24, 6.47, 7.35], [-2.24, 3.88, 8.05], [-11.21, 1.3, 9.05], [-2.24, 3.88, 10.85], [-11.21, 1.29, 11.79], [-2.24, 6.47, 12.69], [-0.0, 5.18, 14.52], [-2.24, 6.47, 15.44], [-2.24, 3.88, 16.35], [-2.24, 6.47, 18.18], [-2.24, 3.88, 19.1], [-0.0, 5.18, 20.01], [-2.24, 3.88, 21.84], [0.0, 5.18, 22.76], [-2.24, 6.47, 23.68], [0.0, 5.18, 25.51], [-2.22, 6.47, 26.44], [-2.22, 3.88, 27.37], [-2.26, 6.51, 29.27], [-2.38, 3.96, 30.1], [-11.2, 1.36, 30.97], [-7.0, -0.51, 43.05], [-8.41, 1.43, 41.79], [-7.0, -0.51, 40.39], [-8.41, 1.43, 39.02], [-7.01, -0.51, 37.68], [-8.41, 1.42, 36.28], [-7.01, -0.5, 34.91], [-8.37, 1.42, 33.48], [-7.04, -0.78, 32.0], [-7.0, 3.37, 43.05], [-8.41, -2.46, 41.79], [-7.0, 3.37, 40.39], [-8.41, -2.46, 39.02], [-7.01, 3.37, 37.68], [-8.41, -2.45, 36.33], [-7.02, 3.39, 34.94], [-8.46, -2.44, 33.64], [-6.98, 3.62, 32.23], [-9.81, -0.51, 43.05], [-11.21, 1.43, 41.79], [-9.81, -0.51, 40.39], [-0.0, 5.31, 39.02], [-9.81, -0.51, 37.68], [-0.0, 5.32, 36.34], [-9.82, -0.51, 34.95], [-11.21, 1.43, 33.65], [-9.84, -0.5, 32.23], [-9.81, 3.37, 43.05], [-11.21, -2.46, 41.79], [-9.81, 3.37, 40.39], [-0.0, 1.43, 39.02], [-9.81, 3.37, 37.68], [-0.0, 1.41, 36.29], [-9.8, 3.35, 34.93], [-0.0, 1.38, 33.53], [-9.81, 3.28, 32.16], [-1.4, 3.37, 43.05], [-2.8, 5.31, 41.79], [-1.4, 3.37, 40.39], [-2.8, 5.31, 39.02], [-1.4, 3.37, 37.68], [-2.81, 5.31, 36.29], [-1.4, 3.37, 34.95], [-2.85, 5.3, 33.49], [-1.37, 3.39, 32.23], [-1.4, 7.25, 43.05], [-2.8, 1.43, 41.79], [-1.4, 7.26, 40.39], [-2.8, 1.43, 39.02], [-1.4, 7.25, 37.68], [-2.81, 1.43, 36.33], [-1.42, 7.23, 34.93], [-2.75, 1.44, 33.64], [-1.4, 7.16, 32.15], [-4.2, 3.37, 43.05], [-5.6, 5.31, 41.79], [-4.2, 3.37, 40.39], [-5.61, 5.31, 39.02], [-4.21, 3.37, 37.68], [-5.61, 5.32, 36.32], [-4.2, 3.38, 34.91], [-5.56, 5.36, 33.61], [-4.17, 3.1, 32.0], [-4.2, -0.51, 43.05], [-5.6, 1.43, 41.79], [-4.2, -0.51, 40.39], [-5.61, 1.43, 39.02], [-4.21, -0.51, 37.68], [-5.61, 1.43, 36.32], [-4.2, -0.5, 34.94], [-5.65, 1.48, 33.6], [-4.22, -0.27, 32.23]], "relaxed_positions_A": [[-8.97, 2.59, 7.35], [-8.97, -0.0, 8.05], [-6.73, 1.3, 9.05], [-8.97, -0.0, 10.85], [-6.73, 1.29, 11.79], [-8.97, 2.59, 12.69], [-6.73, 1.29, 14.52], [-8.97, 2.59, 15.44], [-8.97, 0.0, 16.35], [-8.97, 2.59, 18.18], [-8.97, 0.0, 19.1], [-6.73, 1.29, 20.01], [-8.97, 0.0, 21.84], [-6.73, 1.29, 22.76], [-8.97, 2.59, 23.68], [-6.73, 1.29, 25.51], [-8.99, 2.58, 26.44], [-9.0, -0.01, 27.38], [-8.95, 2.63, 29.26], [-8.82, 0.1, 30.13], [-6.49, 1.46, 31.07], [-4.49, 2.59, 7.35], [-4.49, -0.0, 8.05], [-2.24, 1.3, 9.05], [-4.48, -0.0, 10.85], [-2.24, 1.29, 11.79], [-4.48, 2.59, 12.69], [-2.24, 1.29, 14.52], [-4.48, 2.59, 15.44], [-4.48, 0.0, 16.35], [-4.48, 2.59, 18.18], [-4.48, 0.0, 19.1], [-2.24, 1.29, 20.01], [-4.48, 0.0, 21.84], [-2.24, 1.29, 22.76], [-4.48, 2.59, 23.68], [-2.24, 1.29, 25.51], [-4.47, 2.6, 26.38], [-4.47, -0.01, 27.24], [-4.5, 2.63, 29.09], [-4.52, 0.05, 29.86], [-2.41, 1.37, 30.96], [-6.73, -1.29, 7.35], [-6.73, 3.88, 8.05], [-4.48, 5.18, 9.05], [-6.73, 3.88, 10.85], [-4.48, 5.18, 11.79], [-6.73, -1.29, 12.69], [-4.48, 5.18, 14.52], [-6.73, -1.29, 15.44], [-6.73, 3.88, 16.35], [-6.73, -1.29, 18.18], [-6.73, 3.88, 19.1], [-4.48, 5.18, 20.01], [-6.73, 3.88, 21.84], [-4.48, 5.18, 22.76], [-6.73, -1.29, 23.68], [-4.48, 5.18, 25.51], [-6.74, -1.28, 26.38], [-6.74, 3.87, 27.23], [-6.71, -1.25, 29.09], [-6.7, 3.93, 29.86], [-4.73, 5.35, 31.06], [-0.0, 2.59, 7.35], [-0.0, -0.0, 8.05], [-8.97, -2.59, 9.05], [-11.21, 3.88, 10.85], [-8.97, -2.59, 11.79], [0.0, 2.59, 12.69], [-8.97, -2.59, 14.52], [-11.21, -1.29, 15.44], [0.0, 0.0, 16.35], [-11.21, -1.29, 18.18], [0.0, 0.0, 19.1], [-8.97, -2.59, 20.01], [0.0, 0.0, 21.84], [-8.97, -2.59, 22.76], [-11.21, -1.29, 23.68], [-8.97, -2.59, 25.51], [0.0, 2.59, 26.49], [0.0, 0.01, 27.41], [-11.21, -1.23, 29.41], [-11.21, -3.8, 30.19], [-8.8, -2.52, 30.96], [-2.24, 6.47, 7.35], [-2.24, 3.88, 8.05], [-11.21, 1.3, 9.05], [-2.24, 3.88, 10.85], [-11.21, 1.29, 11.79], [-2.24, 6.47, 12.69], [0.0, 5.18, 14.52], [-2.24, 6.47, 15.44], [-2.24, 3.88, 16.35], [-2.24, 6.47, 18.18], [-2.24, 3.88, 19.1], [0.0, 5.18, 20.01], [-2.24, 3.88, 21.84], [0.0, 5.18, 22.76], [-2.24, 6.47, 23.68], [0.0, 5.18, 25.51], [-2.22, 6.47, 26.44], [-2.21, 3.88, 27.38], [-2.27, 6.51, 29.27], [-2.4, 3.98, 30.13], [-11.21, 1.36, 31.0], [-7.0, -0.52, 43.09], [-8.41, 1.43, 41.83], [-7.0, -0.51, 40.42], [-8.41, 1.43, 39.06], [-7.01, -0.52, 37.72], [-8.4, 1.42, 36.31], [-7.0, -0.51, 34.94], [-8.36, 1.4, 33.5], [-7.04, -0.78, 32.0], [-7.0, 3.37, 43.09], [-8.41, -2.46, 41.83], [-7.0, 3.37, 40.42], [-8.41, -2.46, 39.06], [-7.01, 3.37, 37.72], [-8.41, -2.46, 36.36], [-7.02, 3.38, 34.96], [-8.46, -2.43, 33.67], [-7.0, 3.6, 32.27], [-9.81, -0.52, 43.09], [-11.21, 1.43, 41.83], [-9.81, -0.51, 40.42], [-0.0, 5.31, 39.06], [-9.81, -0.52, 37.72], [-0.0, 5.31, 36.37], [-9.82, -0.51, 34.98], [-11.21, 1.43, 33.68], [-9.86, -0.51, 32.26], [-9.81, 3.37, 43.09], [-11.21, -2.46, 41.83], [-9.81, 3.37, 40.42], [-0.0, 1.43, 39.06], [-9.81, 3.37, 37.72], [-0.0, 1.41, 36.32], [-9.79, 3.35, 34.97], [0.0, 1.38, 33.56], [-9.81, 3.28, 32.19], [-1.4, 3.37, 43.09], [-2.8, 5.31, 41.83], [-1.4, 3.37, 40.42], [-2.8, 5.31, 39.06], [-1.4, 3.37, 37.72], [-2.81, 5.31, 36.31], [-1.39, 3.38, 34.98], [-2.85, 5.29, 33.5], [-1.36, 3.38, 32.26], [-1.4, 7.25, 43.09], [-2.8, 1.43, 41.83], [-1.4, 7.25, 40.42], [-2.8, 1.43, 39.06], [-1.4, 7.25, 37.72], [-2.81, 1.43, 36.36], [-1.42, 7.23, 34.97], [-2.75, 1.45, 33.67], [-1.4, 7.16, 32.19], [-4.2, 3.37, 43.09], [-5.6, 5.31, 41.83], [-4.2, 3.37, 40.42], [-5.61, 5.31, 39.06], [-4.21, 3.37, 37.72], [-5.61, 5.31, 36.34], [-4.2, 3.38, 34.94], [-5.56, 5.36, 33.62], [-4.17, 3.1, 32.0], [-4.2, -0.52, 43.09], [-5.6, 1.43, 41.83], [-4.2, -0.51, 40.42], [-5.61, 1.43, 39.06], [-4.21, -0.52, 37.72], [-5.61, 1.43, 36.34], [-4.2, -0.5, 34.96], [-5.65, 1.48, 33.62], [-4.21, -0.28, 32.27]], "largest_force_eV_per_A": 0.025}, "run_times": ["structure search with the learned potential PET-MAD and D3 (177 atoms): 276 s on 16 vCPUs (AMD EPYC).", "r²SCAN+rVV10 potentials and edges of a bulk crystal in our DFT code (3 atoms): 4 s on 16 vCPUs (AMD EPYC).", "HSE06 band edges of a bulk crystal in our DFT code (3 atoms): 9 s on 16 vCPUs (AMD EPYC).", "r²SCAN+rVV10 relaxation of a slab in our DFT code, 3 runs (72 to 177 atoms): 51 to 542 s each on 16 vCPUs (AMD EPYC, Intel Xeon).", "r²SCAN+rVV10 single point of a slab in our DFT code (177 atoms): 239 s on 60 vCPUs (Intel Xeon).", "r²SCAN+rVV10 single point of a slab in our DFT code, 2 runs (72 to 105 atoms): 120 to 209 s each on 16 vCPUs (AMD EPYC, Intel Xeon)."]}